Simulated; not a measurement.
{"material": "F-43m InAs(110) on Pm-3m CsPbF₃(110)", "family": "junctions of semiconductors and insulators", "design": {"substrate": "CsPbF3", "film": "InAs", "fit": 1}, "method": "One abrupt interface between two stoichiometric slabs in vacuum, at 0 K, with the film strained to the substrate. Indices are on the axes of each space group's standard setting. Each crystal was relaxed beforehand in r²SCAN+rVV10 in VASP. The learned potential PET-MAD ranked its faces and endings, and with D3 chose the arrangement, and but for magnetic metals and some other magnets set the film's thinning and inner displacements and each slab's far face, which DFT holds as they are. r²SCAN+rVV10 in our DFT code (PAW, 480 eV, dipole correction) relaxed up to 6 Å on each side of the interface, and the same atoms of each slab alone, for up to three pairs of endings. The values are those of the pair with the highest work of separation less the cost of its two cuts, which is the potential's less what the bare slabs gain in DFT. Band edges are those of the unstrained bulk crystals in HSE06, plus any spin–orbit shift, lined up by the atoms' potentials in each slab's middle, and followed to the interface along any field there. The spin–orbit shifts of CsPbF₃ and InAs are HSE06's own, on that build. They're how far the whole zone's edges move, against the mean potential, when the coupling is turned on.", "check_against_measurements": {"summary": "The valence offsets were compared with published measurements on 103 pairs, whatever face was measured, and the conduction offsets on 40, many of them derived from measured gaps. They were 0.91 and 0.93 eV off (root mean square). Half of the valence offsets were within 0.38 eV, but 19 missed by over 1 eV, and the worst by 3.9 eV. Sorted afterwards, those with a face that is said to be made neutral by a partly filled plane, or with a warning of a field, did no better than predicting no change, and those with a gap of over 6 eV were about 1.2 eV off. The work and the dipole are unchecked. About a fifth of the library was added after this comparison: most of its magnets, ordered alloys and semimetals, every crystal of over 24 atoms, and those with Pr, Nd or a noble gas.", "properties": {"valence offset": {"bar": "missed, with a mean error in a change of 0.92 eV, against a bar of 0.35 and 1.76 for predicting no change", "least_change_taken_as_resolved": "0.95 eV"}, "conduction offset": {"bar": "missed, with a mean error in a change of 0.70 eV, against a bar of 0.35 and 1.42 for predicting no change", "least_change_taken_as_resolved": "0.95 eV"}}}, "known_limit": "Our DFT code often warns that a k-mesh, which is shifted off Γ, lacks the crystal's symmetry. For 107 bulk crystals with that warning, the HSE06 gaps were within 0.1 eV of VASP's. Its effect on the slabs is untested.", "warnings": ["Nothing tests how far the two crystals would react in time, or whether this interface could be grown. Other faces, endings or oxygen contents can give very different values."], "caution": "Some of these results are doubtful; see the notes after them.", "substrate": {"formula": "CsPbF3", "space_group": "Pm-3m", "lattice_lengths_A": [4.801, 4.801, 4.801], "face": "(110)", "cells_in_the_ending": 1, "outer_planes_before_relaxing": "F, CsPbF at 1.7 Å (the cut goes through a plane of F₂, and leaves it partly filled, with F)", "on_the_relaxed_bare_face": "each element's outermost atom lies at a depth of 0.0 Å for F, 0.7 Å for Pb and 1.0 Å for Cs", "hse06_gap_eV": 2.59, "r2scan_rvv10_gap_without_spin_orbit_coupling_eV": 3.04, "spin_orbit_coupling_included": true, "bare_ionisation_energy_eV": 4.84, "bare_electron_affinity_eV": 2.25}, "film": {"formula": "InAs", "space_group": "F-43m", "lattice_lengths_A": [6.088, 6.088, 6.088], "face": "(110)", "cells_in_the_ending": 1, "outer_planes_before_relaxing": "InAs, InAs at 2.2 Å", "on_the_relaxed_bare_face": "each element's outermost atom lies at a depth of 0.0 Å for As and 0.8 Å for In", "note": "The lattice lengths are the unstrained crystal's, and the bare levels the strained film's.", "hse06_gap_eV": 0.27, "r2scan_rvv10_gap_without_spin_orbit_coupling_eV": 0.12, "spin_orbit_coupling_included": true, "bare_ionisation_energy_eV": 5.03, "bare_electron_affinity_eV": 4.76}, "fit": "4 cells of InAs(110) on 3 of CsPbF₃(110), with [1-10] along [1-11], in 97.8 Å² and 178 atoms; the film is strained by −3.4% and −3.4% in the plane and +2.9% along its normal", "values": {"valence_offset_eV": 1.15, "conduction_offset_eV": -1.16, "work_of_separation_J_per_m2": 0.56, "shortest_distance_across_A": 2.16, "interface_dipole_eV": 1.35, "alignment": "straddling (type I), with the lower conduction edge in InAs and the higher valence edge in InAs"}, "standard_errors": {}, "definitions": {"valence_offset_eV": "The film's valence edge less the substrate's.", "conduction_offset_eV": "The film's conduction edge less the substrate's.", "work_of_separation_J_per_m2": "The energy to part the interface into two relaxed slabs, with the film still strained.", "shortest_distance_across_A": "The shortest distance between an atom of the substrate and one of the film.", "interface_dipole_eV": "How far joining raises the film's levels against the substrate's, from where a common vacuum level puts them."}, "search": ["the learned potential PET-MAD, with D3's dispersion, relaxed 32 placings, and has a work of separation of 0.56 J/m² for this one", "CsPbF₃ ends, before relaxing and in one cell of its face, in F, CsPbF at 1.7 Å (the cut goes through a plane of F₂, and leaves it partly filled, with F)", "InAs ends, before relaxing and in one cell of its face, in InAs, InAs at 2.2 Å"], "other_endings": [], "bonding": "shortest distance across 2.16 Å (In–F, the film's atom first); contacts within 1.17 times their covalent radii and 0.7 Å of both atoms' shortest: In–F 3.1 per nm² at 2.16–2.18 Å, As–Cs 4.1 per nm² at 3.56–3.74 Å", "structure": {"cell_A": [[4.801, 6.79, 0.0], [-9.603, 6.79, 0.0], [0.0, 0.0, 56.0]], "symbols": "F Cs Pb F F F Cs Pb F F F Cs Pb F F F Cs Pb F F F Cs Pb F F F Cs Pb F F F Cs Pb F F F Cs Pb F F F Cs Pb F F F Cs Pb F F F Cs Pb F F F Cs Pb F F F Cs Pb F F F Cs Pb F F F Cs Pb F F F Cs Pb F F F Cs Pb F F F Cs Pb F F In As In As In As In As In As In As In As In As In As In As In As In As In As In As In As In As In As In As In As In As In As In As In As In As In As In As In As In As In As In As In As In As In As In As In As In As In As In As In As In As In As In As In As In As", "substrate_atoms": 90, "positions_from_the_learned_potential_A": [[-2.4, 9.16, 6.51], [-4.8, 10.35, 7.53], [-2.41, 7.04, 7.23], [-4.8, 7.16, 7.62], [-7.22, 5.19, 8.94], [-2.4, 8.14, 9.15], [-4.8, 6.81, 10.68], [-2.39, 10.22, 10.63], [-4.78, 10.28, 10.83], [-2.4, 8.49, 12.31], [-2.4, 11.88, 12.31], [-4.8, 10.19, 14.01], [-2.4, 6.79, 14.01], [-4.8, 6.79, 14.01], [-2.4, 11.88, 15.71], [-2.4, 8.49, 15.71], [-4.8, 6.79, 17.4], [-2.4, 10.19, 17.4], [-4.8, 10.19, 17.4], [-2.4, 8.49, 19.1], [-2.4, 11.88, 19.1], [-4.8, 10.11, 20.81], [-2.38, 6.8, 20.77], [-4.77, 6.7, 20.64], [-2.61, 11.67, 22.45], [-2.51, 8.49, 22.52], [-4.92, 6.68, 23.98], [-2.45, 10.13, 24.23], [-5.05, 10.08, 23.8], [-7.28, 5.44, 25.43], [-7.2, 9.16, 6.51], [-0.0, 3.56, 7.53], [-7.21, 7.04, 7.23], [0.0, 0.37, 7.62], [2.39, 5.19, 8.94], [-7.2, 8.14, 9.15], [0.0, 0.02, 10.68], [2.41, 3.43, 10.63], [0.02, 3.49, 10.83], [-7.2, 8.49, 12.31], [2.4, 5.09, 12.31], [-0.0, 3.4, 14.01], [-7.2, 6.79, 14.01], [0.0, 0.0, 14.01], [2.4, 5.09, 15.71], [-7.2, 8.49, 15.71], [0.0, 0.0, 17.4], [2.4, 3.4, 17.4], [-0.0, 3.4, 17.4], [-7.2, 8.49, 19.1], [2.4, 5.09, 19.1], [0.0, 3.45, 20.63], [-7.2, 6.76, 20.8], [-9.56, 6.78, 20.54], [2.21, 5.01, 22.57], [-7.18, 8.43, 22.7], [4.68, 6.68, 23.86], [2.2, 3.37, 24.24], [-0.07, 2.84, 23.45], [2.23, 8.21, 25.53], [-2.4, 2.37, 6.51], [-4.8, 3.56, 7.53], [2.4, 7.04, 7.23], [0.0, 7.16, 7.62], [-2.42, 5.19, 8.94], [2.4, 8.14, 9.15], [0.0, 6.81, 10.68], [-2.39, 3.43, 10.63], [-4.78, 3.49, 10.83], [2.4, 8.49, 12.31], [-2.4, 5.09, 12.31], [0.0, 10.19, 14.01], [2.4, 6.79, 14.01], [-0.0, 6.79, 14.01], [-2.4, 5.09, 15.71], [2.4, 8.49, 15.71], [-0.0, 6.79, 17.4], [-2.4, 3.4, 17.4], [0.0, 10.19, 17.4], [2.4, 8.49, 19.1], [-2.4, 5.09, 19.1], [-4.79, 3.44, 20.72], [2.42, 6.81, 20.76], [0.07, 6.81, 20.53], [-2.25, 5.08, 22.46], [-2.58, 1.92, 22.36], [0.09, 7.08, 23.72], [-2.2, 3.45, 24.15], [-0.21, 10.32, 23.69], [-0.34, 4.81, 25.48], [-1.29, 5.77, 48.74], [-1.17, 8.23, 49.49], [-2.1, 8.89, 47.09], [-4.57, 8.09, 46.95], [-0.93, 5.52, 44.75], [-0.99, 8.12, 44.81], [-2.11, 8.91, 42.57], [-4.56, 8.1, 42.57], [-3.31, 12.3, 40.36], [-0.96, 8.1, 40.36], [-2.11, 8.91, 38.14], [-2.16, 11.49, 38.14], [-0.91, 5.51, 35.93], [-0.96, 8.1, 35.93], [-2.11, 8.91, 33.71], [-4.56, 8.1, 33.71], [-0.89, 5.54, 31.51], [-0.96, 8.13, 31.49], [-2.06, 8.88, 29.22], [-4.5, 8.02, 29.45], [-1.18, 5.59, 27.29], [-1.23, 8.17, 26.85], [-6.09, 9.17, 48.74], [-5.97, 11.63, 49.49], [2.7, 5.5, 47.09], [0.23, 4.7, 46.95], [-5.73, 8.92, 44.75], [-5.79, 11.51, 44.81], [2.7, 5.51, 42.57], [0.24, 4.7, 42.57], [1.5, 8.91, 40.36], [-5.76, 11.49, 40.36], [2.7, 5.51, 38.14], [2.64, 8.1, 38.14], [-5.71, 8.91, 35.93], [-5.76, 11.49, 35.93], [2.7, 5.51, 33.71], [0.24, 4.7, 33.71], [-5.75, 8.92, 31.57], [-5.79, 11.5, 31.48], [2.73, 5.54, 29.22], [0.25, 4.76, 29.29], [-5.96, 9.17, 27.71], [-5.83, 11.6, 26.9], [1.11, 9.17, 48.74], [-3.57, 4.84, 49.49], [-4.5, 5.5, 47.09], [-2.17, 11.49, 46.95], [1.47, 8.92, 44.75], [-3.39, 4.72, 44.81], [-4.51, 5.51, 42.57], [-2.16, 11.49, 42.57], [-5.71, 8.91, 40.36], [-3.36, 4.7, 40.36], [-4.51, 5.51, 38.14], [-4.56, 8.1, 38.14], [1.5, 8.91, 35.93], [-3.36, 4.7, 35.93], [-4.51, 5.51, 33.71], [-2.16, 11.49, 33.71], [1.51, 8.91, 31.51], [-3.35, 4.71, 31.51], [-4.48, 5.42, 29.25], [-2.15, 11.47, 29.34], [1.21, 8.97, 27.28], [-3.6, 4.76, 26.88], [-3.69, 12.56, 48.74], [-8.37, 8.23, 49.49], [0.3, 2.1, 47.09], [2.64, 8.09, 46.95], [-3.33, 12.31, 44.75], [-8.19, 8.12, 44.81], [0.29, 2.12, 42.57], [2.64, 8.1, 42.57], [-0.91, 5.51, 40.36], [-8.17, 8.1, 40.36], [0.29, 2.12, 38.14], [0.24, 4.7, 38.14], [-3.31, 12.3, 35.93], [-8.17, 8.1, 35.93], [0.29, 2.12, 33.71], [2.64, 8.1, 33.71], [-3.33, 12.31, 31.52], [-8.21, 8.11, 31.46], [0.28, 2.18, 29.22], [2.64, 8.12, 29.28], [-3.42, 12.54, 27.36], [-8.24, 8.3, 26.9]], "relaxed_positions_A": [[-2.4, 9.16, 6.51], [-4.8, 10.35, 7.53], [-2.41, 7.04, 7.23], [-4.8, 7.16, 7.62], [-7.22, 5.19, 8.94], [-2.4, 8.14, 9.15], [-4.8, 6.81, 10.68], [-2.39, 10.22, 10.63], [-4.78, 10.28, 10.83], [-2.4, 8.49, 12.31], [-2.4, 11.88, 12.31], [-4.8, 10.19, 14.01], [-2.4, 6.79, 14.01], [-4.8, 6.79, 14.01], [-2.4, 11.88, 15.71], [-2.4, 8.49, 15.71], [-4.8, 6.79, 17.4], [-2.4, 10.19, 17.4], [-4.8, 10.19, 17.4], [-2.4, 8.49, 19.1], [-2.4, 11.88, 19.1], [-4.81, 10.12, 20.84], [-2.39, 6.8, 20.77], [-4.78, 6.7, 20.61], [-2.6, 11.67, 22.45], [-2.5, 8.51, 22.5], [-4.92, 6.7, 23.98], [-2.45, 10.14, 24.24], [-5.05, 10.08, 23.78], [-7.26, 5.44, 25.43], [-7.2, 9.16, 6.51], [-0.0, 3.56, 7.53], [-7.21, 7.04, 7.23], [0.0, 0.37, 7.62], [2.39, 5.19, 8.94], [-7.2, 8.14, 9.15], [0.0, 0.02, 10.68], [2.41, 3.43, 10.63], [0.02, 3.49, 10.83], [-7.2, 8.49, 12.31], [2.4, 5.09, 12.31], [0.0, 3.4, 14.01], [-7.2, 6.79, 14.01], [0.0, 0.0, 14.01], [2.4, 5.09, 15.71], [-7.2, 8.49, 15.71], [0.0, 0.0, 17.4], [2.4, 3.4, 17.4], [0.0, 3.4, 17.4], [-7.2, 8.49, 19.1], [2.4, 5.09, 19.1], [-0.01, 3.44, 20.63], [-7.21, 6.76, 20.8], [-9.56, 6.78, 20.49], [2.19, 4.98, 22.52], [-7.18, 8.42, 22.69], [4.68, 6.67, 23.85], [2.19, 3.37, 24.23], [-0.07, 2.83, 23.43], [2.25, 8.19, 25.51], [-2.4, 2.37, 6.51], [-4.8, 3.56, 7.53], [2.4, 7.04, 7.23], [0.0, 7.16, 7.62], [-2.42, 5.19, 8.94], [2.4, 8.14, 9.15], [0.0, 6.81, 10.68], [-2.39, 3.43, 10.63], [-4.78, 3.49, 10.83], [2.4, 8.49, 12.31], [-2.4, 5.09, 12.31], [0.0, 10.19, 14.01], [2.4, 6.79, 14.01], [0.0, 6.79, 14.01], [-2.4, 5.09, 15.71], [2.4, 8.49, 15.71], [0.0, 6.79, 17.4], [-2.4, 3.4, 17.4], [0.0, 10.19, 17.4], [2.4, 8.49, 19.1], [-2.4, 5.09, 19.1], [-4.8, 3.43, 20.75], [2.42, 6.81, 20.76], [0.07, 6.83, 20.48], [-2.21, 5.09, 22.46], [-2.57, 1.93, 22.34], [0.1, 7.06, 23.72], [-2.17, 3.44, 24.15], [-0.22, 10.32, 23.67], [-0.33, 4.8, 25.46], [-1.28, 5.77, 48.74], [-1.16, 8.24, 49.49], [-2.09, 8.9, 47.09], [-4.56, 8.09, 46.95], [-0.92, 5.53, 44.75], [-0.98, 8.12, 44.81], [-2.1, 8.91, 42.57], [-4.55, 8.1, 42.57], [-3.3, 12.3, 40.36], [-0.95, 8.1, 40.36], [-2.1, 8.91, 38.14], [-2.15, 11.5, 38.14], [-0.9, 5.51, 35.93], [-0.95, 8.1, 35.93], [-2.1, 8.91, 33.71], [-4.55, 8.1, 33.71], [-0.89, 5.54, 31.51], [-0.96, 8.13, 31.48], [-2.07, 8.88, 29.2], [-4.51, 8.03, 29.43], [-1.18, 5.59, 27.28], [-1.22, 8.17, 26.83], [-6.08, 9.17, 48.74], [-5.96, 11.63, 49.49], [2.71, 5.5, 47.09], [0.24, 4.7, 46.95], [-5.72, 8.92, 44.75], [-5.78, 11.51, 44.81], [2.71, 5.51, 42.57], [0.25, 4.71, 42.57], [1.5, 8.91, 40.36], [-5.75, 11.5, 40.36], [2.71, 5.51, 38.14], [2.65, 8.1, 38.14], [-5.7, 8.91, 35.93], [-5.75, 11.5, 35.93], [2.71, 5.51, 33.71], [0.25, 4.71, 33.71], [-5.75, 8.92, 31.56], [-5.79, 11.51, 31.47], [2.74, 5.53, 29.19], [0.25, 4.76, 29.29], [-5.96, 9.17, 27.67], [-5.83, 11.61, 26.86], [1.12, 9.17, 48.74], [-3.56, 4.84, 49.49], [-4.49, 5.5, 47.09], [-2.16, 11.49, 46.95], [1.48, 8.92, 44.75], [-3.38, 4.72, 44.81], [-4.5, 5.51, 42.57], [-2.15, 11.5, 42.57], [-5.7, 8.91, 40.36], [-3.35, 4.71, 40.36], [-4.5, 5.51, 38.14], [-4.55, 8.1, 38.14], [1.5, 8.91, 35.93], [-3.35, 4.71, 35.93], [-4.5, 5.51, 33.71], [-2.15, 11.5, 33.71], [1.51, 8.91, 31.51], [-3.35, 4.7, 31.49], [-4.47, 5.43, 29.23], [-2.15, 11.48, 29.34], [1.22, 8.97, 27.26], [-3.6, 4.77, 26.86], [-3.68, 12.56, 48.74], [-8.36, 8.24, 49.49], [0.31, 2.11, 47.09], [2.64, 8.09, 46.95], [-3.32, 12.32, 44.75], [-8.18, 8.12, 44.81], [0.3, 2.12, 42.57], [2.65, 8.1, 42.57], [-0.9, 5.51, 40.36], [-8.16, 8.1, 40.36], [0.3, 2.12, 38.14], [0.25, 4.71, 38.14], [-3.3, 12.3, 35.93], [-8.16, 8.1, 35.93], [0.3, 2.12, 33.71], [2.65, 8.1, 33.71], [-3.32, 12.31, 31.53], [-8.21, 8.11, 31.46], [0.29, 2.18, 29.21], [2.64, 8.11, 29.27], [-3.43, 12.55, 27.36], [-8.25, 8.31, 26.87]], "largest_force_eV_per_A": 0.068}, "notes_on_the_results": {"warnings": ["CsPbF₃'s bare levels, and so the dipole, are those of its partly filled plane, and may be far from a real surface's. So may the line-up, where the crystals hardly bond.", "The joined cell has rearranged, moving an atom of F in CsPbF₃ by 3.1 Å, and another search could end elsewhere.", "Alone, the slab of CsPbF₃ has rearranged, moving an atom of F by 1.3 Å. Its bare levels are that slab's, and the work is measured against it.", "The comparison with measurements had no search of the whole zone, and took every spin–orbit shift from r²SCAN, so it doesn't test how the edges of CsPbF₃ and InAs are found here."]}, "run_times": ["structure search with the learned potential PET-MAD and D3 (178 atoms): 328 s on 16 vCPUs (AMD EPYC).", "r²SCAN+rVV10 potentials and edges of a bulk crystal in our DFT code, 2 runs (2 to 5 atoms): 4 to 5 s each on 16 vCPUs (AMD EPYC).", "HSE06 band edges of a bulk crystal in our DFT code, 2 runs (2 to 5 atoms): 5 to 6 s each on 16 vCPUs (AMD EPYC).", "r²SCAN+rVV10 relaxation of a slab in our DFT code, 3 runs (88 to 178 atoms): 64 to 276 s each on 16 vCPUs (AMD EPYC).", "r²SCAN+rVV10 single point of a slab in our DFT code, 3 runs (88 to 178 atoms): 50 to 402 s each on 16 vCPUs (AMD EPYC, Intel Xeon).", "HSE06 band edges of CsPbF₃, at listed points and over the zone, in our DFT code (5 atoms): 9 s on 16 vCPUs (AMD EPYC).", "HSE06 band edges of CsPbF₃ over the zone, without and with spin–orbit coupling, each started from r²SCAN, in our DFT code (5 atoms): 24 s on 16 vCPUs (Intel Xeon).", "HSE06 band edges of InAs, at listed points and over the zone, in our DFT code (2 atoms): 9 s on 16 vCPUs (AMD EPYC).", "HSE06 band edges of InAs over the zone, without and with spin–orbit coupling, each started from r²SCAN, in our DFT code (2 atoms): 99 s on 16 vCPUs (Intel Xeon)."]}